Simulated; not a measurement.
{"material": "P6₃/mmc RhTe(10-10) on Fm-3m GeTe(100)", "family": "metals on semiconductors and insulators", "design": {"substrate": "GeTe Fm-3m", "film": "RhTe", "fit": 1}, "method": "One abrupt interface between two stoichiometric slabs in vacuum, at 0 K, with the film strained to the substrate. Indices are on the axes of each space group's standard setting. Each crystal was relaxed beforehand in r²SCAN+rVV10 in VASP. The learned potential PET-MAD ranked its faces and endings, and with D3 chose the arrangement, and but for magnetic metals and some other magnets set the film's thinning and inner displacements and each slab's far face, which DFT holds as they are. r²SCAN+rVV10 in our DFT code (PAW, 480 eV, dipole correction) relaxed up to 6 Å on each side of the interface, and the same atoms of each slab alone, for up to three pairs of endings. The values are those of the pair with the highest work of separation less the cost of its two cuts, which is the potential's less what the bare slabs gain in DFT. Band edges are those of the unstrained bulk crystals in HSE06, plus any spin–orbit shift from r²SCAN in VASP, lined up by the atoms' potentials in each slab's middle, and followed to the interface along any field there.", "check_against_measurements": {"summary": "The barriers were compared with published measurements on 249 pairs, whatever face was measured and with a pair's two barriers related by its measured gap, and were 0.45 eV off for electrons and 0.53 for holes (root mean square), with the largest misses on wide gaps. Their differences between two substrates under one metal beat predicting none, though for electrons only narrowly without the gaps of over 5 eV, but those between two metals on one substrate didn't: they were 0.44 eV off against 0.38, though 70% of those measured at 0.2 eV or more had the right sign. The works were compared with those of 62 pairs, mostly from liquid drops on ceramics or glass and then raised by 28% (the median by which the solid metals' calculated surface energies exceed their liquids' measured surface tensions), and were 0.76 J/m² too high on average, most of all on nitrides, SiC and diamond, and their differences were worse than predicting none (1.04 against 0.54 J/m²). The dipole is unchecked. Where two metals' barriers were calculated to differ by 0.65 eV or more, the measured difference was typically a third of that, so a ranking of metals is the calculation's, and may not hold in real contacts. The 25 electron barriers that were calculated at 0.6 eV or less, with 1.5 eV or more for holes, were 0.5 eV too low on average. About a fifth of the library was added after this comparison: most of its magnets, ordered alloys and semimetals, every crystal of over 24 atoms, and those with Pr, Nd or a noble gas. Eleven electron barriers with those metals, seven of them Cr's, were then 0.77 eV off, or 0.43 without Cr on BN, which was 2.2 eV too low. Three more were stopped unfinished.", "properties": {"electron barrier": {"bar": "missed, with an error in a change of substrate of 0.63 eV, against a bar of 0.40 and 1.31 for predicting no change", "least_change_taken_as_resolved": "0.65 eV"}, "hole barrier": {"bar": "missed, with an error in a change of substrate of 0.80 eV, against a bar of 0.40 and 1.71 for predicting no change", "least_change_taken_as_resolved": "0.8 eV"}}, "failed": {"a barrier's change between two metals on one substrate": "an error of 0.44 eV, against a bar of 0.40 and 0.38 for predicting no change", "work of separation": "an error in a change of 1.04 J/m², against a bar of 0.45 and 0.54 for predicting no change"}}, "known_limit": "Against measurements of liquid metals on crystals with a gap, this method's works of separation did worse than predicting no change. They are those of ideal, clean faces, and can be many times the measured ones, above all on diamond, SiC and nitrides. Our DFT code often warns that a k-mesh, which is shifted off Γ, lacks the crystal's symmetry. For 107 bulk crystals with that warning, the HSE06 gaps were within 0.1 eV of VASP's. Its effect on the slabs is untested.", "warnings": ["Spin–orbit coupling may close or invert GeTe's gap, which these edges don't allow for, so they may be out by a few tenths of an eV.", "Nothing tests how far the two crystals would react in time, or whether this interface could be grown. Other faces, endings or oxygen contents can give very different values."], "caution": "Some of these results are doubtful; see the notes after them.", "substrate": {"formula": "GeTe", "space_group": "Fm-3m", "lattice_lengths_A": [5.945, 5.945, 5.945], "face": "(100)", "cells_in_the_ending": 1, "outer_planes_before_relaxing": "GeTe, GeTe at 3.0 Å", "on_the_relaxed_bare_face": "each element's outermost atom lies at a depth of 0.0 Å for Te and 0.2 Å for Ge", "hse06_gap_eV": 0.28, "r2scan_rvv10_gap_without_spin_orbit_coupling_eV": 0.12, "spin_orbit_coupling_included": true, "bare_ionisation_energy_eV": 4.3, "bare_electron_affinity_eV": 4.02}, "film": {"formula": "RhTe", "space_group": "P6_3/mmc", "lattice_lengths_A": [4.006, 4.006, 5.693], "face": "(10-10)", "cells_in_the_ending": 1, "outer_planes_before_relaxing": "Te, Rh₂ at 1.2 Å, Te at 2.3 Å", "on_the_relaxed_bare_face": "each element's outermost atom lies at a depth of 0.0 Å for Te and 1.2 Å for Rh", "note": "The lattice lengths are the unstrained crystal's, and the bare levels the strained film's.", "bare_work_function_eV": 4.81}, "fit": "3 cells of RhTe(10-10) on 4 of GeTe(100), with [0001] along [001], in 70.7 Å² and 112 atoms; the film is strained by +4.4% and −1.1% in the plane and −1.6% along its normal", "values": {"electron_barrier_eV": 0.61, "hole_barrier_eV": -0.33, "work_of_separation_J_per_m2": 0.49, "shortest_distance_across_A": 2.47, "interface_dipole_eV": 0.18}, "standard_errors": {"electron_barrier_eV": 0.33, "hole_barrier_eV": 0.33, "interface_dipole_eV": 0.33}, "definitions": {"electron_barrier_eV": "The substrate's conduction edge less the Fermi level.", "hole_barrier_eV": "The Fermi level less the substrate's valence edge.", "work_of_separation_J_per_m2": "The energy to part the interface into two relaxed slabs, with the film still strained.", "shortest_distance_across_A": "The shortest distance between an atom of the substrate and one of the film.", "interface_dipole_eV": "How far joining raises the film's levels against the substrate's, from where a common vacuum level puts them.", "standard_errors": "Rough allowances for tied endings, a field in a slab, charge in r²SCAN's bands or a semimetal's gap on the k-mesh. They aren't statistical, and leave out the method's own error."}, "search": ["the learned potential PET-MAD, with D3's dispersion, relaxed 32 placings, and has a work of separation of 0.49 J/m² for this one", "GeTe ends, before relaxing and in one cell of its face, in GeTe, GeTe at 3.0 Å", "RhTe ends, before relaxing and in one cell of its face, in Te, Rh₂ at 1.2 Å, Te at 2.3 Å"], "other_endings": [], "bonding": "shortest distance across 2.47 Å (Rh–Ge, the film's atom first); contacts within 1.17 times their covalent radii and 0.7 Å of both atoms' shortest: Rh–Ge 2.8 per nm² at 2.47–2.49 Å, Te–Ge 2.8 per nm² at 2.94–2.95 Å, Te–Te 1.4 per nm² at 3.21 Å", "structure": {"cell_A": [[4.204, 4.204, 0.0], [-8.407, 8.407, 0.0], [0.0, 0.0, 50.4]], "symbols": "Ge Te Ge Te Ge Te Ge Te Ge Te Ge Te Ge Te Ge Te Ge Te Ge Te Ge Te Ge Te Ge Te Ge Te Ge Te Ge Te Ge Te Ge Te Ge Te Ge Te Ge Te Ge Te Ge Te Ge Te Ge Te Ge Te Ge Te Ge Te Ge Te Ge Te Ge Te Ge Te Te Rh Rh Te Te Rh Rh Te Te Rh Rh Te Te Rh Rh Te Te Rh Rh Te Te Rh Rh Te Te Rh Rh Te Te Rh Rh Te Te Rh Rh Te Te Rh Rh Te Te Rh Rh Te Te Rh Rh Te", "substrate_atoms": 64, "positions_from_the_learned_potential_A": [[-2.1, 6.47, 7.35], [0.0, 8.29, 7.18], [-4.21, 4.3, 10.01], [-2.1, 6.2, 10.13], [-2.1, 6.31, 13.15], [-4.2, 4.2, 13.15], [0.0, 8.41, 16.12], [-2.1, 6.31, 16.12], [-2.1, 6.31, 19.1], [0.0, 8.41, 19.1], [0.0, 8.41, 22.07], [-2.1, 6.31, 22.07], [-2.11, 6.52, 25.09], [-0.0, 8.37, 25.14], [-4.22, 4.46, 27.95], [-2.09, 6.27, 27.86], [-6.3, 6.47, 7.35], [-4.2, 8.29, 7.18], [-4.21, 8.5, 10.01], [-2.1, 10.41, 10.13], [-2.1, 10.51, 13.15], [-4.2, 8.41, 13.15], [-4.2, 8.41, 16.12], [-2.1, 10.51, 16.12], [-2.1, 10.51, 19.1], [-4.2, 8.41, 19.1], [-4.2, 8.41, 22.07], [-2.1, 10.51, 22.07], [-6.34, 6.54, 25.32], [-4.21, 8.39, 25.04], [-4.27, 8.89, 28.08], [-6.34, 6.44, 28.14], [2.1, 2.27, 7.35], [-4.2, 12.49, 7.18], [-0.0, 0.09, 10.01], [-6.3, 10.41, 10.13], [2.1, 2.1, 13.15], [0.0, 0.0, 13.15], [0.0, 0.0, 16.12], [2.1, 2.1, 16.12], [2.1, 2.1, 19.1], [0.0, 0.0, 19.1], [0.0, 0.0, 22.07], [2.1, 2.1, 22.07], [2.1, 2.31, 25.15], [4.19, 4.19, 24.95], [-0.08, 0.4, 29.7], [2.04, 2.18, 27.85], [-2.1, 2.27, 7.35], [0.0, 4.08, 7.18], [-0.0, 4.3, 10.01], [2.1, 6.2, 10.13], [2.1, 6.31, 13.15], [0.0, 4.2, 13.15], [-0.0, 4.2, 16.12], [2.1, 6.31, 16.12], [2.1, 6.31, 19.1], [-0.0, 4.2, 19.1], [-0.0, 4.2, 22.07], [2.1, 6.31, 22.07], [-1.99, 2.21, 25.33], [0.0, 4.17, 25.01], [0.13, 4.47, 27.98], [-2.07, 2.12, 28.15], [-2.89, 3.21, 43.22], [-1.08, 7.82, 42.0], [-3.3, 5.6, 42.0], [-3.59, 8.12, 41.09], [-4.29, 4.62, 39.81], [-2.54, 9.17, 38.77], [-4.64, 7.06, 38.77], [-2.19, 6.72, 37.61], [-2.89, 3.22, 36.47], [-1.14, 7.76, 35.33], [-3.24, 5.67, 35.33], [-3.6, 8.13, 34.3], [-4.28, 4.61, 33.05], [0.23, 6.32, 32.1], [-1.81, 4.3, 32.1], [-2.19, 6.73, 31.0], [-5.69, 6.02, 43.22], [-3.88, 10.63, 42.0], [-6.1, 8.41, 42.0], [2.02, 2.51, 41.09], [-7.09, 7.42, 39.81], [3.06, 3.56, 38.77], [0.96, 1.46, 38.77], [-4.99, 9.52, 37.61], [-5.69, 6.02, 36.47], [-3.95, 10.59, 35.32], [-6.06, 8.49, 35.31], [2.02, 2.53, 34.19], [-7.11, 7.45, 32.99], [-2.57, 9.14, 32.12], [-4.61, 7.09, 32.12], [-4.91, 9.43, 30.85], [-0.09, 0.41, 43.22], [1.72, 5.02, 42.0], [-0.49, 2.8, 42.0], [-0.79, 5.32, 41.09], [-1.49, 1.81, 39.81], [0.26, 6.37, 38.77], [-1.84, 4.26, 38.77], [0.61, 3.92, 37.61], [-0.09, 0.41, 36.47], [1.68, 4.95, 35.32], [-0.43, 2.85, 35.31], [-0.77, 5.31, 34.29], [-1.47, 1.8, 32.97], [3.08, 3.58, 31.71], [0.92, 1.44, 31.68], [0.53, 3.97, 30.81]], "relaxed_positions_A": [[-2.1, 6.47, 7.35], [0.0, 8.29, 7.18], [-4.21, 4.3, 10.01], [-2.1, 6.2, 10.13], [-2.1, 6.31, 13.15], [-4.2, 4.2, 13.15], [0.0, 8.41, 16.12], [-2.1, 6.31, 16.12], [-2.1, 6.31, 19.1], [0.0, 8.41, 19.1], [0.0, 8.41, 22.07], [-2.1, 6.31, 22.07], [-2.06, 6.52, 25.09], [0.03, 8.41, 25.13], [-4.25, 4.46, 27.94], [-2.08, 6.32, 27.83], [-6.3, 6.47, 7.35], [-4.2, 8.29, 7.18], [-4.21, 8.5, 10.01], [-2.1, 10.41, 10.13], [-2.1, 10.51, 13.15], [-4.2, 8.41, 13.15], [-4.2, 8.41, 16.12], [-2.1, 10.51, 16.12], [-2.1, 10.51, 19.1], [-4.2, 8.41, 19.1], [-4.2, 8.41, 22.07], [-2.1, 10.51, 22.07], [-6.28, 6.51, 25.32], [-4.19, 8.42, 25.02], [-4.28, 8.85, 28.04], [-6.29, 6.43, 28.09], [2.1, 2.27, 7.35], [-4.2, 12.49, 7.18], [-0.0, 0.09, 10.01], [-6.3, 10.41, 10.13], [2.1, 2.1, 13.15], [0.0, 0.0, 13.15], [0.0, 0.0, 16.12], [2.1, 2.1, 16.12], [2.1, 2.1, 19.1], [0.0, 0.0, 19.1], [0.0, 0.0, 22.07], [2.1, 2.1, 22.07], [2.16, 2.32, 25.16], [4.23, 4.22, 24.97], [-0.11, 0.41, 29.72], [2.08, 2.2, 27.87], [-2.1, 2.27, 7.35], [0.0, 4.08, 7.18], [-0.0, 4.3, 10.01], [2.1, 6.2, 10.13], [2.1, 6.31, 13.15], [0.0, 4.2, 13.15], [0.0, 4.2, 16.12], [2.1, 6.31, 16.12], [2.1, 6.31, 19.1], [0.0, 4.2, 19.1], [0.0, 4.2, 22.07], [2.1, 6.31, 22.07], [-1.95, 2.19, 25.39], [0.02, 4.19, 25.0], [0.1, 4.5, 27.95], [-2.04, 2.15, 28.19], [-2.9, 3.21, 43.21], [-1.09, 7.82, 41.98], [-3.31, 5.6, 41.98], [-3.6, 8.12, 41.08], [-4.3, 4.62, 39.79], [-2.55, 9.17, 38.75], [-4.65, 7.06, 38.75], [-2.2, 6.72, 37.59], [-2.9, 3.22, 36.45], [-1.15, 7.76, 35.33], [-3.24, 5.67, 35.33], [-3.62, 8.13, 34.3], [-4.3, 4.62, 33.03], [0.21, 6.33, 32.12], [-1.82, 4.31, 32.12], [-2.21, 6.75, 31.01], [-5.7, 6.01, 43.21], [-3.89, 10.62, 41.98], [-6.11, 8.41, 41.98], [2.01, 2.51, 41.08], [-7.1, 7.42, 39.79], [3.05, 3.56, 38.75], [0.95, 1.46, 38.75], [-5.0, 9.52, 37.59], [-5.7, 6.02, 36.45], [-3.97, 10.58, 35.32], [-6.07, 8.49, 35.32], [2.0, 2.52, 34.18], [-7.14, 7.46, 33.0], [-2.6, 9.16, 32.16], [-4.64, 7.11, 32.15], [-4.95, 9.46, 30.85], [-0.1, 0.41, 43.21], [1.71, 5.02, 41.98], [-0.5, 2.8, 41.98], [-0.8, 5.32, 41.08], [-1.5, 1.81, 39.79], [0.25, 6.36, 38.75], [-1.85, 4.26, 38.75], [0.6, 3.91, 37.59], [-0.1, 0.41, 36.45], [1.66, 4.96, 35.32], [-0.44, 2.85, 35.32], [-0.79, 5.31, 34.28], [-1.5, 1.81, 32.98], [3.06, 3.64, 31.76], [0.87, 1.45, 31.73], [0.53, 3.96, 30.81]], "largest_force_eV_per_A": 0.018}, "notes_on_the_results": {"warnings": ["The Fermi level has reached r²SCAN's own valence band, whose carriers hold it back, so the barriers are less sure. The edges are read just behind the relaxed atoms.", "A negative barrier's size isn't reliable, since the edges were corrected after the charge had settled, and the k-mesh misses the band's extremum. It means that there is little or no barrier, and that the other is about the gap.", "The joined cell has rearranged, moving an atom of Ge in GeTe by 1.8 Å, and another search could end elsewhere."]}, "run_times": ["structure search with the learned potential PET-MAD and D3 (112 atoms): 133 s on 16 vCPUs (AMD EPYC).", "r²SCAN+rVV10 potentials and edges of a bulk crystal in our DFT code (2 atoms): 3 s on 16 vCPUs (AMD EPYC).", "HSE06 band edges of a bulk crystal in our DFT code (2 atoms): 5 s on 16 vCPUs (AMD EPYC).", "r²SCAN+rVV10 relaxation of a slab in our DFT code, 3 runs (48 to 112 atoms): 104 to 737 s each on 16 vCPUs (Intel Xeon).", "r²SCAN+rVV10 single point of a slab in our DFT code (112 atoms): 321 s on 60 vCPUs (Intel Xeon).", "r²SCAN+rVV10 single point of a slab in our DFT code, 2 runs (48 to 64 atoms): 90 to 195 s each on 16 vCPUs (Intel Xeon)."]}